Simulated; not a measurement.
{"reaction": "CuI + SiH(CH3)3 → CuH + SiI(CH3)3", "what": "Exchange of ligands in the gas: I on Cu changes places with H on the Si of SiH(CH3)3.", "about": "One reaction of two uncharged molecules in the gas. The first is a precursor for atomic layer or chemical vapour deposition, a fragment of one or the product of its earlier exchanges, and the other a co-reactant, etchant, by-product or radical that it may meet. Such reactions run where doses overlap, and are only analogues of those on a surface. The reaction was listed by rule, so the same pair may react faster in another way, and its molecules may never have been made. Each is taken as a monomer, though some, such as BH3 and many of Al's, dimerise. Formulas show which atoms are joined, and no multiple bonds.", "method": {"program": "PySCF 2.15.1, in Gaussian basis sets with density fitting. Elements beyond Kr have scalar-relativistic core potentials, and lighter ones no relativity.", "search": "The learned potential OrbMol-v2 searched each molecule's shapes, conformers and spins. It sought the path from random guesses with the bonds half made, and by drawing the free molecules together, and followed each saddle down on both sides. Isomers of one complex are taken to interconvert freely.", "structures": "The lowest few forms of each molecule and the lowest path's saddles were relaxed in ωB97X-D3(BJ), in def2-TZVP with def2-SVP on C and H. So were that path's intermediates, and the reactants' complex and the deepest one where the potential binds them by over 34 kJ/mol, in one whole spin. That functional also gave the harmonic vibrations (by finite differences), the dipoles, the Mayer bond orders and the Hirshfeld charges, whose free atoms are spherical, spin-restricted Hartree–Fock ones.", "energies": "Single points on those structures in def2-TZVPD, with no counterpoise correction. ωB97M-V is the main method, and each molecule has the spin that is lowest in it. Open shells are unrestricted, and so is a singlet saddle, pair's complex or molecule with a partly filled d shell, where ωB97X-D3(BJ) finds that lower. Those states were tested for stability only in that functional, from which the others start. The d⁰ molecules of Cr, Ru and Os were tested too, unless a doubt says otherwise, but are taken as open shells only where all four functionals prefer that by 8 kJ/mol or more, since exact exchange favours it. Other singlet molecules are restricted and untested. r²SCAN has no exact exchange, and usually puts barriers too low. Spin–orbit coupling is left out, but for the levels of free O, OH and halogen atoms, which are from separate first-order PBE0 runs in our DFT code.", "CCSD(T)": "On restricted Hartree–Fock orbitals with a frozen core, in def2-TZVPP, plus MP2's change on going to def2-QZVPP. It isn't extrapolated to a complete basis. Transition metals' outer s and p shells, and the d shells of Ga to Br and In to I, are correlated in these valence bases with no counterpoise correction, which overbinds their saddles and complexes (by up to 26 kJ/mol, or 39%, in a few tests in MP2).", "thermal_terms": "Ideal gases at 1 bar, of rigid rotors with unscaled harmonic vibrations, each in one conformer. The entropy of modes under about 100 cm⁻¹ is damped by Grimme's formula. All the methods share these terms.", "rates": "Transition-state theory from the free reactants over each saddle, with Eckart's tunnelling. That is in series with their meeting, as hard spheres 5 Å across, and with the products' parting, by detailed balance with such a meeting (or for a single product, with its falling apart at kT/h). They're forward rates, in the limit of high pressure, with any complex in a steady state. An error of 10 kJ/mol changes one eightfold at 300 °C. The shared entropies' error can be tenfold too, and isn't in the spread."}, "known_errors": ["Against measurements on small molecules, ωB97M-V missed three of our five marks. Its reaction enthalpies are off by 7 kJ/mol on average (8%) in 27 cases with no transition metal, which passed, and by 20 (24%) in 14 with one, which missed. Its 16 rates of abstraction are off threefold on average, which passed. Its 12 other rates are off twentyfold, and their changes between like cases by 106%, which missed. The worst are its only two of transition metals: Ti(NMe2)4 with NH3 is ten million times too slow, for no known reason, and Fe(CO)4 with H2, which changes spin, 20,000 times too fast. Its 20 activation energies are off by 7 kJ/mol (42%), which missed. In that order CCSD(T), which lacks that Ti case, is off by 6%, 16%, elevenfold, eightfold and 21%. Four more cases have no calculated rate. Nearly all the rates are of silanes and germanes, and none is of Mo, W, Ru, Rh or Ir, nor of an exchange between centres, a silylation, an addition to an oxo or a transfer of O.", "In 47 random cases with a rate, most of them small, a separate search from other random starts gave one over ten times higher in 1 (2%), by 300,000 times, and over ten times lower in 2.", "DFT refines only the potential's lowest saddle for a stage, unless that fails. "], "molecules": {"CuI": {"spin": "singlet", "reacting_bonds": ["Cu–I 2.37 Å, order 1.04"], "charges_e": ["Cu +0.36"], "dipole_D": 5.15, "symmetry_number": 1}, "SiH(CH3)3": {"spin": "singlet", "reacting_bonds": ["Si–H 1.49 Å, order 0.94"], "charges_e": ["Si +0.36"], "dipole_D": 0.64, "symmetry_number": 3}, "CuH": {"spin": "singlet", "reacting_bonds": ["Cu–H 1.49 Å, order 1.02"], "charges_e": ["Cu +0.20"], "dipole_D": 3.02, "symmetry_number": 1}, "SiI(CH3)3": {"spin": "singlet", "reacting_bonds": ["Si–I 2.45 Å, order 1.06"], "charges_e": ["Si +0.35"], "dipole_D": 2.63, "symmetry_number": 3}}, "reaction_enthalpy_at_298_K_kJ_mol": {"ωB97M-V": 63.1, "PW6B95-D3(BJ)": 66.4, "PBE0-D3(BJ)": 60.7, "r²SCAN-D4": 54.2, "CCSD(T)": 61.5, "range": "12.2 kJ/mol, 20% of their mean size", "signs": "agree"}, "of_which_zero_point_kJ_mol": -8.5, "reaction_entropy_at_298_K_J_mol_K": -10.0, "ωB97M-V_reaction_free_energy_at_1_bar_kJ_mol": {"100 °C": 66.8, "200 °C": 67.7, "300 °C": 68.5, "400 °C": 69.2}, "paths": [{"whole_spin": "singlet", "tries": 64, "path": "The lowest found. A lower one may exist.", "stages": [{"no_barrier": "On the potential the free products can fall together into the reactants' complex with no barrier. ωB97X-D3(BJ) single points at 21 places on that approach, from +2 to -199 kJ/mol over those molecules in their lowest spins, show none over 4 kJ/mol, though one between two of them wouldn't show, and that functional and basis tend to bind more than ωB97M-V does."}], "lowest_complexes_found": [{"what": "the reactants' complex", "enthalpy_over_the_free_reactants_at_298_K_kJ_mol": {"ωB97M-V": -99.7, "PW6B95-D3(BJ)": -99.7, "PBE0-D3(BJ)": -107.8, "r²SCAN-D4": -127.1, "range": "27.4 kJ/mol, 25% of their mean size", "signs": "agree"}, "entropy_at_298_K_J_mol_K": -132.7, "parting": ["Cu–I 2.38 Å, order 1.02", "Si–H 1.58 Å, order 0.53"], "forming": ["Cu–H 1.60 Å, order 0.39", "Si–I 4.65 Å, order 0.00"], "other_bonds_between_the_two": ["Cu–Si 2.51 Å, order 0.38"], "charge_on_the_first_reactants_atoms_e": -0.14}]}], "rates": {"no_saddle": "The methods enter only by the reaction's free energy, so their agreement says nothing of the rate's error.", "°C": [100, 200, 300, 400], "log10_rate_constant_cm3_per_molecule_and_s": {"ωB97M-V": [-18.9, -16.9, -15.6, -14.7], "PW6B95-D3(BJ)": [-19.3, -17.3, -15.9, -15.0], "PBE0-D3(BJ)": [-18.5, -16.7, -15.4, -14.6], "r²SCAN-D4": [-17.6, -15.9, -14.8, -14.1], "CCSD(T)": [-18.6, -16.7, -15.5, -14.6], "range": [1.7, 1.4, 1.1, 0.9]}, "ωB97M-V_log10_chance_per_collision": [-9.3, -7.5, -6.2, -5.3], "ωB97M-V_limited_at_300_°C_by": "the products' parting, so this is only a ceiling, and the need to line up can make the real rate far lower"}, "run_times": ["search over shapes, conformers and spins, with the learned potential OrbMol-v2, 4 runs (2 to 14 atoms): 10 to 27 s each on 4 vCPUs (AMD EPYC, Intel Xeon).", "ωB97X-D3(BJ) relaxations and vibrations, and single points in four functionals, in PySCF, 2 runs (2 atoms): 14 to 67 s each on 16 vCPUs (AMD EPYC).", "ωB97X-D3(BJ) relaxations and vibrations, and single points in four functionals, in PySCF (14 atoms): 213 s on 4 vCPUs (AMD EPYC).", "ωB97X-D3(BJ) relaxations and vibrations, and single points in four functionals, in PySCF (14 atoms): 281 s on 8 vCPUs (AMD EPYC).", "search for a reaction's path, with the learned potential OrbMol-v2 (16 atoms): 477 s on 16 vCPUs (AMD EPYC).", "ωB97X-D3(BJ) single points along a path, in PySCF (16 atoms): 525 s on 8 vCPUs (AMD EPYC).", "ωB97X-D3(BJ) relaxation of a complex, its vibrations, and single points in four functionals, in PySCF (16 atoms): 952 s on 8 vCPUs (Intel Xeon).", "CCSD(T) in a triple-zeta basis, and MP2 in that and a quadruple-zeta one, in PySCF, 2 runs (2 atoms): 11 to 81 s each on 4 vCPUs (AMD EPYC).", "CCSD(T) in a triple-zeta basis, and MP2 in that and a quadruple-zeta one, in PySCF (14 atoms): 525 s on 8 vCPUs (Intel Xeon).", "CCSD(T) in a triple-zeta basis, and MP2 in that and a quadruple-zeta one, in PySCF (14 atoms): 568 s on 16 vCPUs (AMD EPYC)."]}